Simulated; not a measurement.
{"property": "how strain changes a point defect's energies", "host": "α-quartz", "formula": "SiO2", "defect": "C on a site of Si paired with F on a site of O", "symbol": "C_Si–F_O", "method": "Plane-wave PAW DFT, in a supercell of 144 sites with one k-point away from Γ, Gaussian smearing of 0.01 eV and no symmetry, at 0 K and without vibrations, dispersion or spin–orbit coupling. Each charge starts from its own lowest site, structure and spin, which a search of many sites, rebonded shapes and random moves had found in r²SCAN and HSE06, without strain and with an older build. HSE06 relaxed the atoms to 0.005 eV/Å without strain, and to 0.01 at each strain of the series. DD-r²SCAN and r²SCAN each moved the atoms again, without strain. Each method has its own lattice and elastic constants, and its cutoff's middle is 510 eV in HSE06, 570 eV in DD-r²SCAN and 570 eV in r²SCAN. DD-r²SCAN is a dielectric-dependent global hybrid on r²SCAN, whose 41.7% of exact exchange is the inverse of r²SCAN's optical permittivity. G₀W₀ gives only the slope of the host's gap, on r²SCAN's orbitals and lattice and among 4×4×2 k-points, and warned that its gap or screening isn't converged. Each relaxed cell was searched for lower electronic states, with an open shell's net spin held. A strained one starts from the unstrained structure and magnetic order, so another form may come lower under strain. Dipoles come from the stress less the perfect supercell's, averaged over the defect's own symmetry. Charged formation energies have Kumagai and Oba's correction, with r²SCAN's static permittivity and its slope in the strain. Their dipoles take the band edge's own slope, in place of the program's estimated offset.", "known_error": "Against measurements, and as a share of their mean size, HSE06 missed the volumes of 12 dopants in Si, Ge, GaAs and diamond by 20% on average, the pressure shifts of 16 levels in Si, Ge, GaAs and InP by 19%, and the traceless dipoles of 6 defects in Si and diamond by 26%, with every clear sign right. Most of those levels' shifts are largely the band's own. No other host was checked, and so no oxide or nitride.", "definitions": "Strain and stress are positive in tension. The conventional cell's a lies along x and its b in the plane of x and y, and tensors are listed as xx, yy, zz, yz, xz and xy. The elastic dipole is minus the formation energy's slope in the strain, with the atoms' chemical potentials fixed. The relaxation volume is that energy's slope in the pressure, where 1 Å³ is 6.24 meV/GPa. It's the crystal's change of volume at a fixed number of sites. An atom's listed neighbours are only its nearest, and may leave out bonds that are over about a tenth longer. A charged defect's values depend on where its electrons go, and have the Fermi level tied to the valence band's top unless they name the conduction band. Where a strain splits either edge, dipoles and slopes take its mean, while the series takes the highest valence state and the lowest conduction one. Under biaxial strain the crystal is a film on the named plane with a free face, and under uniaxial stress a bar along the named direction with free sides, both by linear elasticity. Slopes are for the printed orientation under each equivalent plane or direction. The series takes at each sign the one that lowers the energy most, as if the defect could turn. Each charge is oriented and turned by itself, so the difference of two charges' printed slopes needn't be a level's. The values hold only for the printed form and its copies under the host's symmetry. Any form on an unlike site or along an unlike bond wasn't strained, though it can lie close in energy and have slopes of the other sign.", "notes": ["In this host relaxation volumes, and the slopes that follow from them, can depend on the supercell's size. In r²SCAN a larger supercell changed 5 of 14 tested states' relaxation volumes in this host by 12 to 26%.", "A charged state's volume from the pressure series' energies is rough in this host. A level that involves a strongly relaxed state can depend on the cell. ", "All the methods share a supercell and k-point that needn't have the host's symmetry. Where an unpaired electron has nearly equal orbitals to choose from, that can pick one or turn the dipole.", "In HSE06 even the far atoms around the charge -1 moved by a mean 0.12 Å, so its dipole probably depends on the supercell.", "The series has no value for the charge -1 at a biaxial strain of +2%, since the whole supercell distorted, so the strained host may not be stable around it."], "host_crystal": {"space_group": "P3_221", "a_b_c_Å": {"HSE06": [4.982, 4.982, 5.467], "DD-r²SCAN": [4.904, 4.904, 5.392], "r²SCAN": [4.919, 4.919, 5.416]}, "volume_per_atom_Å3": {"HSE06": 13.06, "DD-r²SCAN": 12.48, "r²SCAN": 12.61}, "bulk_modulus_GPa": {"HSE06": 32, "DD-r²SCAN": 36, "r²SCAN": 38}, "elastic_constants_in_HSE06_GPa": {"C11": 87, "C12": -3, "C13": 7, "C14": 20, "C24": -20, "C33": 94, "C44": 55, "C56": 20, "C66": 45}, "band_gap_eV": {"HSE06": 7.7, "DD-r²SCAN": 10.63, "r²SCAN": 6.61}, "gap_under_pressure_meV_per_GPa": {"HSE06": 105.0, "DD-r²SCAN": 129.0, "r²SCAN": 93.1, "G₀W₀": 77.2}, "dipole_to_add_per_unit_charge_for_the_conduction_band_in_HSE06_eV": [3.5, 3.5, 3.0, 0.0, 0.0, 0.0]}, "states": [{"charge": 1, "net_spin_μB": 0, "structure_in_HSE06": {"point_group_within_0.1_Å": "1", "in_words": "One C has 3 O at 1.27 to 1.28 Å, and lies 0.71 Å from a site of Si, which in the perfect crystal has 4 neighbours at a mean 1.61 Å. One F has 1 Si at 1.58 Å, and lies 0.21 Å from a site of O, which in the perfect crystal has 2 neighbours at a mean 1.61 Å. The host's other largest moves are O by 0.39 Å, O by 0.35 Å and O by 0.32 Å.", "nearest_atoms_Å": ["C 0.83 0.38 -0.90", "F -0.89 -0.34 0.84", "O 1.67 0.47 0.05", "O 0.64 -0.69 -1.58", "O 0.16 1.43 -1.17", "Si -2.30 0.01 1.47", "O -1.83 3.12 -1.30"]}, "Bader_charges_and_volumes_in_HSE06": "C +2.51 e and 2.5 Å³; F -0.87 e and 17.2 Å³; the perfect host's O -1.68 e and 18.2 Å³; the perfect host's Si +3.35 e and 2.7 Å³", "elastic_dipole_eV": {"HSE06": [-2.3, -7.0, -3.2, -0.8, -4.1, 2.0], "DD-r²SCAN": [-3.1, -6.4, -3.0, -0.8, -4.0, 1.8], "r²SCAN": [-3.0, -5.7, -2.5, -0.9, -4.0, 1.7]}, "relaxation_volume_Å3": {"HSE06": -21.3, "DD-r²SCAN": -19.0, "r²SCAN": -16.1}, "relaxation_volume_with_the_Fermi_level_at_the_conduction_band_Å3": {"HSE06": -4.4, "DD-r²SCAN": 1.6, "r²SCAN": -1.2}, "slopes_of_the_formation_energy": {"meV_per_%_of_biaxial_strain": {"(0 0 1)": {"HSE06": 88, "DD-r²SCAN": 91, "r²SCAN": 81}}, "meV_per_%_of_strain_under_uniaxial_stress": {"[1 0 0]": {"HSE06": 15, "DD-r²SCAN": 16, "r²SCAN": 15}, "[1 1 0]": {"HSE06": 24, "DD-r²SCAN": 17, "r²SCAN": 14}, "[0 1 0]": {"HSE06": 88, "DD-r²SCAN": 83, "r²SCAN": 72}}}}, {"charge": 0, "net_spin_μB": 1, "structure_in_HSE06": {"point_group_within_0.04_Å": "1", "in_words": "One C lies between the sites, with 3 O at 1.34 to 1.37 Å. One F has 1 Si at 1.57 Å, and lies 0.27 Å from a site of O, which in the perfect crystal has 2 neighbours at a mean 1.61 Å. A site of Si, which in the perfect crystal has 4 neighbours at a mean 1.61 Å, is empty, with 3 O at 1.41 to 1.52 Å and 1 F at 1.87 Å from its middle. The host's other largest moves are O by 0.41 Å. The largest moments, in μB, are 0.56 on C, 0.11 on O, 0.11 on O and 0.11 on O.", "nearest_atoms_Å": ["C -1.15 -0.31 -0.56", "F 1.39 0.33 0.69", "O -0.24 -1.17 -1.02", "O -0.89 0.99 -0.89", "O -1.40 -0.51 0.77", "Si 2.33 -0.23 1.81"]}, "Bader_charges_and_volumes_in_HSE06": "C +1.80 e and 6.1 Å³; F -0.87 e and 17.4 Å³", "elastic_dipole_eV": {"HSE06": [3.0, -3.2, -2.1, 2.9, 5.4, 3.3], "DD-r²SCAN": [2.5, -2.6, -2.3, 2.3, 4.8, 3.3], "r²SCAN": [2.4, -2.2, -2.2, 1.7, 4.4, 3.0]}, "relaxation_volume_Å3": {"HSE06": -3.4, "DD-r²SCAN": -3.2, "r²SCAN": -2.4}, "slopes_of_the_formation_energy": {"meV_per_%_of_biaxial_strain": {"(0 0 1)": {"HSE06": -1, "DD-r²SCAN": -2, "r²SCAN": -7}}, "meV_per_%_of_strain_under_uniaxial_stress": {"[1 0 0]": {"HSE06": -22, "DD-r²SCAN": -21, "r²SCAN": -23}, "[1 1 0]": {"HSE06": -2, "DD-r²SCAN": -7, "r²SCAN": -9}, "[0 1 0]": {"HSE06": 23, "DD-r²SCAN": 25, "r²SCAN": 24}}}}, {"charge": -1, "net_spin_μB": 0, "structure_in_HSE06": {"point_group_within_0.1_Å": "1", "in_words": "One F lies between the sites, with 1 Si at 1.64 Å. One C has 3 O at 1.40 to 1.44 Å, and lies 0.38 Å from a site of Si, which in the perfect crystal has 4 neighbours at a mean 1.61 Å. A site of O, which in the perfect crystal has 2 neighbours at a mean 1.61 Å, is empty, with 1 Si at 1.04 Å and 1 C at 1.32 Å from its middle. The host's other largest moves are O by 0.62 Å, O by 0.59 Å, Si by 0.56 Å and O by 0.52 Å.", "nearest_atoms_Å": ["F -0.60 -0.45 -1.03", "C 0.28 0.65 1.00", "Si 0.85 -0.93 -0.43", "O 1.28 1.14 1.85", "O -0.11 1.82 0.28", "O -0.83 0.26 1.83", "O 2.00 -0.19 -1.38", "O -1.95 3.78 0.21"]}, "Bader_charges_and_volumes_in_HSE06": "F -0.89 e and 13.8 Å³; C +1.16 e and 6.5 Å³", "elastic_dipole_eV": {"HSE06": [-8.3, -6.8, -7.8, -1.9, 3.0, 8.6], "DD-r²SCAN": [-8.4, -6.2, -8.2, -1.4, 4.6, 8.4], "r²SCAN": [-7.5, -5.5, -7.7, -1.2, 5.0, 7.3]}, "relaxation_volume_Å3": {"HSE06": -38.3, "DD-r²SCAN": -33.7, "r²SCAN": -28.7}, "relaxation_volume_with_the_Fermi_level_at_the_conduction_band_Å3": {"HSE06": -55.1, "DD-r²SCAN": -54.4, "r²SCAN": -43.6}, "slopes_of_the_formation_energy": {"meV_per_%_of_biaxial_strain": {"(0 0 1)": {"HSE06": 139, "DD-r²SCAN": 133, "r²SCAN": 112}}, "meV_per_%_of_strain_under_uniaxial_stress": {"[1 0 0]": {"HSE06": 68, "DD-r²SCAN": 63, "r²SCAN": 54}, "[1 1 0]": {"HSE06": -2, "DD-r²SCAN": -13, "r²SCAN": -15}, "[0 1 0]": {"HSE06": 134, "DD-r²SCAN": 121, "r²SCAN": 101}}}}], "levels": [{"transition": "(+1/0)", "notes": ["These charges' lowest forms are different centres, on unlike sites, along unlike axes or with their parts exchanged. So this level and its shifts hold only if the defect can move from one to the other."], "above_the_valence_band_eV": {"HSE06": 5.0, "DD-r²SCAN": 6.67, "r²SCAN": 4.17}, "growth_of_its_distance_from_the_valence_band_meV_per_GPa": {"HSE06": 112, "DD-r²SCAN": 99, "r²SCAN": 86}, "growth_of_its_distance_from_the_conduction_band_meV_per_GPa": {"HSE06": -7, "DD-r²SCAN": 30, "r²SCAN": 7}}, {"transition": "(0/-1)", "notes": ["These charges' lowest forms are different centres, on unlike sites, along unlike axes or with their parts exchanged. So this level and its shifts hold only if the defect can move from one to the other."], "above_the_valence_band_eV": {"HSE06": 6.68, "DD-r²SCAN": 8.48, "r²SCAN": 5.56}, "growth_of_its_distance_from_the_valence_band_meV_per_GPa": {"HSE06": -218, "DD-r²SCAN": -190, "r²SCAN": -164}, "growth_of_its_distance_from_the_conduction_band_meV_per_GPa": {"HSE06": 323, "DD-r²SCAN": 319, "r²SCAN": 257}}], "agreement_of_the_methods": "Each of the defect's volumes and slopes has 3 methods. Of the 20 that aren't close to zero, they differ on the sign of 2 (the volume of the charge +1 at the conduction band and the shift of (+1/0) from the conduction band), and their range is a median 24% of the largest size. They agree on the order of the charges' volumes.", "series_in_HSE06": {"hydrostatic_pressure": {"volume_change_%": [-1.5, 0.0, 1.5], "pressure_GPa": [0.52, 0.0, -0.45], "band_gap_eV": [7.754, 7.702, 7.649], "charge_+1": {"change_in_formation_energy_meV": [-62, 0, 68], "the_same_at_the_conduction_band_meV": [-10, 0, 15], "mean_distance_from_C_to_its_3_nearest_O_Å": [1.274, 1.274, 1.275], "mean_distance_from_F_to_its_1_nearest_Si_Å": [1.584, 1.585, 1.585]}, "charge_0": {"change_in_formation_energy_meV": [-11, 0, 12], "mean_distance_from_C_to_its_3_nearest_O_Å": [1.355, 1.356, 1.357], "mean_distance_from_F_to_its_1_nearest_Si_Å": [1.571, 1.571, 1.571]}, "charge_-1": {"change_in_formation_energy_meV": [-110, 0, 114], "mean_distance_from_F_to_its_1_nearest_Si_Å": [1.641, 1.642, 1.642], "mean_distance_from_C_to_its_3_nearest_O_Å": [1.422, 1.423, 1.425]}, "(+1/0)_between_different_centres_above_the_valence_band_eV": [5.048, 4.997, 4.94], "(0/-1)_between_different_centres_above_the_valence_band_eV": [6.577, 6.677, 6.779]}, "biaxial_strain_on_(0 0 1)": {"strain_%": [-2.0, -1.0, 0.0, 1.0, 2.0], "stress_GPa": [-1.82, -0.88, 0.0, 0.78, 1.53], "volume_change_per_unit_strain": 1.85, "band_gap_eV": [7.834, 7.768, 7.702, 7.633, 7.55], "rise_of_the_valence_top_beyond_its_mean_slope_meV": [-1, -1, 0, 4, 21], "charge_+1": {"change_in_formation_energy_meV": [-177, -88, 0, 91, 198], "the_same_at_the_conduction_band_meV": [-45, -22, 0, 22, 46], "mean_distance_from_C_to_its_3_nearest_O_Å": [1.273, 1.274, 1.274, 1.275, 1.276], "mean_distance_from_F_to_its_1_nearest_Si_Å": [1.584, 1.584, 1.585, 1.585, 1.586]}, "charge_0": {"change_in_formation_energy_meV": [-2, 0, 0, 0, 10], "mean_distance_from_C_to_its_3_nearest_O_Å": [1.355, 1.355, 1.356, 1.358, 1.36], "mean_distance_from_F_to_its_1_nearest_Si_Å": [1.571, 1.571, 1.571, 1.572, 1.572]}, "charge_-1": {"change_in_formation_energy_meV": [-257, -132, 0, 143, null], "mean_distance_from_F_to_its_1_nearest_Si_Å": [1.641, 1.64, 1.642, 1.644, null], "mean_distance_from_C_to_its_3_nearest_O_Å": [1.421, 1.422, 1.423, 1.425, null]}, "(+1/0)_between_different_centres_above_the_valence_band_eV": [5.172, 5.084, 4.997, 4.906, 4.809], "(0/-1)_between_different_centres_above_the_valence_band_eV": [6.422, 6.545, 6.677, 6.819, null]}, "uniaxial_stress_along_[1 0 0]_unless_another_is_named": {"strain_%": [-1.0, 0.0, 1.0], "stress_GPa": [-0.8, 0.0, 0.8], "volume_change_per_unit_strain": 0.89, "band_gap_eV": [7.733, 7.702, 7.657], "rise_of_the_valence_top_beyond_its_mean_slope_meV": [0, 0, 13], "charge_+1": {"direction": ["[0 1 0]", null, "[1 0 0]"], "change_in_formation_energy_meV": [-85, 0, 22], "the_same_at_the_conduction_band_meV": [-54, 0, -23], "mean_distance_from_C_to_its_3_nearest_O_Å": [1.274, 1.274, 1.275], "mean_distance_from_F_to_its_1_nearest_Si_Å": [1.584, 1.585, 1.585]}, "charge_0": {"direction": ["[0 1 0]", null, "[1 0 0]"], "change_in_formation_energy_meV": [-22, 0, -24], "mean_distance_from_C_to_its_3_nearest_O_Å": [1.355, 1.356, 1.356], "mean_distance_from_F_to_its_1_nearest_Si_Å": [1.571, 1.571, 1.572]}, "charge_-1": {"direction": ["[0 1 0]", null, "[1 1 0]"], "change_in_formation_energy_meV": [-124, 0, -11], "mean_distance_from_F_to_its_1_nearest_Si_Å": [1.645, 1.642, 1.64], "mean_distance_from_C_to_its_3_nearest_O_Å": [1.422, 1.423, 1.424]}, "(+1/0)_between_different_centres_above_the_valence_band_eV": [5.06, 4.997, 4.951], "(0/-1)_between_different_centres_above_the_valence_band_eV": [6.574, 6.677, 6.69]}}, "run_times": ["HSE06 relaxation and search for lower states of the perfect supercell, in the DFT code (144 atoms): 24 s on one H200.", "HSE06 relaxation and search for lower states, in the DFT code, 3 runs (144 atoms): 24 to 34 s each on one H100.", "HSE06 relaxations and searches for lower states under strain of the perfect supercell, in the DFT code, 2 runs (144 atoms): 36 to 37 s each on one H100.", "HSE06 relaxations and searches for lower states under strain of the perfect supercell, in the DFT code, 3 runs (144 atoms): 38 to 68 s each on one H200.", "HSE06 relaxations and searches for lower states under strain, in the DFT code, 3 runs (144 atoms): 142 to 229 s each on one H100.", "DD-r²SCAN relaxation and search for lower states of the perfect supercell, in the DFT code (144 atoms): 47 s on one H200.", "DD-r²SCAN relaxation and search for lower states, in the DFT code, 3 runs (144 atoms): 38 s each on one H100.", "r²SCAN relaxation and search for lower states of the perfect supercell, in the DFT code (144 atoms): 97 s on 8 vCPUs (AMD EPYC).", "r²SCAN relaxation and search for lower states, in the DFT code, 3 runs (144 atoms): 174 to 230 s each on 8 vCPUs (Intel Xeon)."]}